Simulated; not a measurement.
{"property": "nucleation of a metal on a surface: a small cluster, flat against heaped", "metal": "Sb", "atoms": 6, "substrate": "monolayer 1T-SnS₂", "series": ["Sb clusters on monolayer 1T-SnS₂, by the number of atoms", "Clusters of 6 atoms on monolayer 1T-SnS₂, by the metal", "Clusters of 6 Sb atoms, by the substrate"], "slab": "It's one free-standing layer. Its cell has 48 atoms.", "method": "Plane-wave PAW DFT, with a dipole correction, a 2×2 k-mesh and 0.03 eV of Gaussian smearing, from which the energies are extrapolated to none. r²SCAN+rVV10 (cutoff 450 eV) chose the structures. PBEsol (420 eV) and rev-vdW-DF2 (420 eV) relaxed those again wherever they give a value, with no wider search. Each of these has its own lattice constant. HSE06+D3(BJ) (420 eV) gives single points on r²SCAN+rVV10's structures. In the DFT code each final energy had a search for lower electronic states with collinear spins, which doesn't try every magnetic order. There is no spin–orbit, zero-point or thermal term, and no vibrations were calculated. The free atom is in each method's lowest state, which needn't be the real atom's.", "search": "The learned potentials PET-MAD-S v1.6.0 and PET-OMat-S v1.0.0 (with D3) and a third one relaxed 490 random, grown and altered starts, and any that split or came within 4.3 Å of its periodic image was dropped. r²SCAN+rVV10 at 450 eV on a 1×1 k-mesh shifted off Γ began to relax 17 of their low structures, and went on with 6, of which 4 had the full settings. A potential also chose some of the relaxations' steps, but every structure here ends on DFT's own forces (at most 0.06 eV/Å, or 0.08 in the other relaxed methods).", "definitions": "A cluster is heaped if an atom sits on top of others, or stands over 1.2 Å above one and clearly further from the slab, so an upright one counts. Any other is called flat, and can be tilted, puckered or even three-dimensional. Either may be a saddle. One under which a bond of the slab has parted counts apart, as reacted. Reactions, alloying and defects weren't searched for. But for their difference, the energies are of the lower of flat and heaped, and a positive binding is a gain.", "known_errors": "This method missed our own marks against measurements. In r²SCAN+rVV10, dimers' binding on metals had a median error of 47% (0.09 eV; always guessing the measured median gives 34%), too strong in 6 of 14, with the right sign in 10 of 11 changes over 0.1 eV. Lone atoms' binding, nearly all on metals, had a median error of 26% (0.53 eV; always guessing the measured median gives 15%), too strong in 21 of 26, with the right sign in 48 of 62 changes over 0.1 eV. Whether the flat cluster of six is the lower gave the observed wetting in 50 of 59 pairs, and wrongly said 'wets' in 9 and 'does not wet' in 0, while guessing that metals alone are wetted gets 50. No nitride, silica or passivated face was among these. A search of twice the effort from another seed, on 25 random pairs of this sort, ended over 0.1 eV lower for 8 of 129 structures and as much higher for 1 (by at most 1.2 eV, or 11% of that one's binding against free atoms). It found 6 forms that the first hadn't, and missed 3. With a denser mesh (and a metal one layer thicker) or a wider sheet, the binding per atom of 12 clusters of four against free atoms moved by at most 0.09 eV (2%). Heaped less flat moved by at most 0.11 eV (10% of its mean size), but for one case whose new search missed the lowest heap, by 2.0 eV.", "note": "Its flat form's atoms differ in height by 1.1 Å, so that form isn't a level layer.", "energies_eV": {"heaped less flat, for the whole cluster (positive if flat is lower)": {"r²SCAN+rVV10": -1.93, "HSE06+D3(BJ)": -1.91}, "binding per atom, against lone adatoms": {"r²SCAN+rVV10": 1.56, "PBEsol": 1.15, "rev-vdW-DF2": 1.03, "HSE06+D3(BJ)": 1.64}, "binding of the last atom, against a lone adatom": {"r²SCAN+rVV10": 1.6, "PBEsol": 1.23, "rev-vdW-DF2": 0.89}, "binding per atom, against free atoms": {"r²SCAN+rVV10": 2.35, "PBEsol": 2.7, "rev-vdW-DF2": 2.54, "HSE06+D3(BJ)": 2.49}, "binding against two clusters, of 4 and 2 atoms": {"r²SCAN+rVV10": 1.49, "PBEsol": 1.35, "rev-vdW-DF2": 1.07, "HSE06+D3(BJ)": 1.63}, "binding against two clusters, of 3 and 3 atoms": {"r²SCAN+rVV10": 1.62, "PBEsol": 1.38, "rev-vdW-DF2": 0.89}}, "agreement_on_the_sign": {"heaped less flat, for the whole cluster (positive if flat is lower)": "all 2 methods agree", "binding per atom, against lone adatoms": "all 4 methods agree"}, "changes_of_form": ["In PBEsol the flat cluster became heaped.", "In rev-vdW-DF2 the flat cluster became heaped."], "structures_in_r²SCAN+rVV10": {"surface_cell_ang": [[14.62, 0.0], [7.31, 12.66]], "flat": {"shape": "three-dimensional", "raised_atoms": 0, "distances_between_neighbours_ang": [2.68, 2.68, 2.69, 2.91, 2.91, 2.96, 2.96], "each_atom's_nearest_in_the_slab_ang": ["S 3.23", "S 4.27", "S 3.51", "S 4.26", "S 4.27", "S 3.32"], "heights_over_the_clean_slab's_highest_atom_but_H_ang": [2.88, 3.81, 2.94, 3.86, 3.94, 2.96], "largest_move_of_a_slab_atom_but_H_ang": 0.08, "bader_charge_e": 0.34, "atoms'_Hirshfeld_moments_muB": [0.3, -0.1, 0.0, -0.4, -0.4, 0.3], "moment_of_the_cell_muB": 0.0, "highest_filled_and_lowest_empty_level_on_the_mesh_from_the_vacuum_eV": [-5.14, -4.9], "binding_within_the_cluster_lifted_off_and_frozen_eV": 11.19, "binding_of_that_frozen_cluster_to_the_slab_eV": 0.98, "distance_to_its_periodic_image_ang": 9.0, "atoms_from_its_middle_ang": ["Sb -0.45 -3.03 -0.52", "Sb 1.13 -0.71 0.41", "Sb -1.02 0.64 -0.45", "Sb -2.54 -1.67 0.46", "Sb 0.36 3.01 0.54", "Sb 2.52 1.76 -0.44"], "nearest_slab_atoms_ang": ["S -0.77 -1.61 -3.40", "S 1.04 1.51 -3.40", "S -2.63 1.54 -3.44", "S 4.71 1.52 -3.39", "S 1.07 -4.80 -3.39"]}, "heaped": {"shape": "three-dimensional", "raised_atoms": 3, "distances_between_neighbours_ang": [2.84, 2.84, 2.84, 2.85, 2.85, 2.85, 2.93, 2.93, 2.93], "each_atom's_nearest_in_the_slab_ang": ["S 3.33", "S 6.05", "S 3.33", "S 3.34", "S 6.06", "S 6.05"], "heights_over_the_clean_slab's_highest_atom_but_H_ang": [2.92, 5.85, 2.92, 2.93, 5.85, 5.85], "largest_move_of_a_slab_atom_but_H_ang": 0.03, "bader_charge_e": 0.25, "atoms'_Hirshfeld_moments_muB": [0.0, 0.0, 0.0, 0.0, 0.0, 0.0], "moment_of_the_cell_muB": 0.0, "highest_filled_and_lowest_empty_level_on_the_mesh_from_the_vacuum_eV": [-5.48, -4.88], "binding_within_the_cluster_lifted_off_and_frozen_eV": 13.28, "binding_of_that_frozen_cluster_to_the_slab_eV": 0.82, "distance_to_its_periodic_image_ang": 11.8, "atoms_from_its_middle_ang": ["Sb 1.42 0.83 -1.46", "Sb 1.42 0.82 1.46", "Sb 0.00 -1.64 -1.47", "Sb -1.43 0.82 -1.46", "Sb -1.42 0.81 1.47", "Sb 0.01 -1.64 1.46"], "nearest_slab_atoms_ang": ["S 0.00 0.01 -4.37", "S 1.84 -3.18 -4.38", "S -3.68 0.00 -4.38", "S -1.84 -3.18 -4.38", "S 1.83 3.20 -4.38", "S 3.68 0.00 -4.38", "S -1.84 3.19 -4.38"]}}, "states_in_HSE06+D3(BJ)": {"flat": {"moment_of_the_cell_muB": 0.0, "highest_filled_and_lowest_empty_level_on_the_mesh_from_the_vacuum_eV": [-5.26, -4.76]}, "heaped": {"moment_of_the_cell_muB": 0.0, "highest_filled_and_lowest_empty_level_on_the_mesh_from_the_vacuum_eV": [-5.66, -4.76]}, "clean slab": {"band_edges_from_the_vacuum_on_a_3x3_mesh_through_Gamma_eV": [-7.41, -4.94]}, "D3's_part_of_heaped_less_flat_which_can_jump_with_coordination_eV": 0.4}, "lone_adatom": {"binding_against_the_free_atom_eV": {"r²SCAN+rVV10": 0.8, "PBEsol": 1.55, "rev-vdW-DF2": 1.5, "HSE06+D3(BJ)": 0.85}, "in_r²SCAN+rVV10": {"each_atom's_nearest_in_the_slab_ang": ["S 2.45, S 2.45"], "heights_over_the_clean_slab's_highest_atom_but_H_ang": [1.74], "largest_move_of_a_slab_atom_but_H_ang": 0.25, "bader_charge_e": 0.73, "atoms'_Hirshfeld_moments_muB": [0.0], "moment_of_the_cell_muB": -0.5, "work_function_eV": 4.91}}, "free_atom's_unpaired_electrons": {"r²SCAN+rVV10": 3.0, "PBEsol": 3.0, "rev-vdW-DF2": 3.0, "HSE06+D3(BJ)": 3.0}, "clean_slab_in_r²SCAN+rVV10": {"band_edges_from_the_vacuum_on_a_3x3_mesh_through_Gamma_eV": [-7.12, -5.16]}, "other_runs": "Those of the lone adatom, the clean slab and the other references are in this pair's record of two atoms, and each smaller cluster's in its own.", "run_times": ["relaxations with a learned potential, and not DFT, 5 runs (54 atoms): 1 to 23 s each on one shared H100.", "search for a cluster's structures on the learned potential PET-MAD-S v1.6.0 (54 atoms): 377 s on 8 vCPUs (AMD EPYC).", "search for a cluster's structures on the learned potential PET-OMat-S v1.0.0 (54 atoms): 269 s on 8 vCPUs (AMD EPYC).", "r²SCAN+rVV10 points of a first look at a cluster, in the DFT code, 10 runs (54 atoms): 10 to 17 s each on one H100.", "r²SCAN+rVV10 points of a first look at a cluster (first steps chosen on PET-MAD-S v1.6.0, corrected to them), in the DFT code, 3 runs (54 atoms): 18 to 30 s each on one H100.", "r²SCAN+rVV10 points of a first look at a cluster (first steps chosen on PET-OMat-S v1.0.0, corrected to them), in the DFT code, 4 runs (54 atoms): 18 to 31 s each on one H100.", "r²SCAN+rVV10 points that relax a cluster, in the DFT code, 2 runs (54 atoms): 8 to 11 s each on one H100.", "r²SCAN+rVV10 points that relax a cluster (first steps chosen on PET-OMat-S v1.0.0, corrected to them), in the DFT code (54 atoms): 17 s on one H100.", "r²SCAN+rVV10 points that relax a cluster (first steps chosen on PET-MAD-S v1.6.0, corrected to them), in the DFT code (54 atoms): 17 s on one H100.", "r²SCAN+rVV10 points that relax a cluster, with the search for lower states (first steps chosen on PET-MAD-S v1.6.0, corrected to them), in the DFT code (54 atoms): 23 s on one H100.", "r²SCAN+rVV10 points that relax a cluster, with the search for lower states, in the DFT code, 2 runs (54 atoms): 16 to 42 s each on one H100.", "r²SCAN+rVV10 points that relax a cluster, with the search for lower states (first steps chosen on PET-OMat-S v1.0.0, corrected to them), in the DFT code (54 atoms): 21 s on one H100.", "PBEsol points that relax a cluster, with the search for lower states, in the DFT code, 2 runs (54 atoms): 17 to 51 s each on one H100.", "rev-vdW-DF2 points that relax a cluster, with the search for lower states, in the DFT code, 3 runs (54 atoms): 21 to 52 s each on one H100.", "HSE06+D3(BJ) single point of a cluster on its slab, with the search for lower states, in the DFT code, 2 runs (54 atoms): 29 to 74 s each on one H100.", "r²SCAN+rVV10 single points of a cluster lifted off its slab, with the search for lower states, in the DFT code, 2 runs (6 atoms): 10 to 12 s each on one H100."]}